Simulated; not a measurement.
{"material": "I-42d MgGeAs₂(100) on F-43m BeSe(100)", "family": "junctions of semiconductors and insulators", "design": {"substrate": "BeSe", "film": "MgGeAs2", "fit": 1}, "method": "One abrupt interface between two stoichiometric slabs in vacuum, at 0 K, with the film strained to the substrate. Indices are on the axes of each space group's standard setting. Each crystal was relaxed beforehand in r²SCAN+rVV10 in VASP. The learned potential PET-MAD ranked its faces and endings, and with D3 chose the arrangement, and but for magnetic metals and some other magnets set the film's thinning and inner displacements and each slab's far face, which DFT holds as they are. r²SCAN+rVV10 in our DFT code (PAW, 480 eV, dipole correction) relaxed up to 6 Å on each side of the interface, and the same atoms of each slab alone, for up to three pairs of endings. The values are those of the pair with the highest work of separation less the cost of its two cuts, which is the potential's less what the bare slabs gain in DFT. Band edges are those of the unstrained bulk crystals in HSE06, plus any spin–orbit shift from r²SCAN in VASP, lined up by the atoms' potentials in each slab's middle, and followed to the interface along any field there.", "check_against_measurements": {"summary": "The valence offsets were compared with published measurements on 103 pairs, whatever face was measured, and the conduction offsets on 40, many of them derived from measured gaps. They were 0.91 and 0.93 eV off (root mean square). Half of the valence offsets were within 0.38 eV, but 19 missed by over 1 eV, and the worst by 3.9 eV. Sorted afterwards, those with a face that is said to be made neutral by a partly filled plane, or with a warning of a field, did no better than predicting no change, and those with a gap of over 6 eV were about 1.2 eV off. The work and the dipole are unchecked. About a fifth of the library was added after this comparison: most of its magnets, ordered alloys and semimetals, every crystal of over 24 atoms, and those with Pr, Nd or a noble gas.", "properties": {"valence offset": {"bar": "missed, with a mean error in a change of 0.92 eV, against a bar of 0.35 and 1.76 for predicting no change", "least_change_taken_as_resolved": "0.95 eV"}, "conduction offset": {"bar": "missed, with a mean error in a change of 0.70 eV, against a bar of 0.35 and 1.42 for predicting no change", "least_change_taken_as_resolved": "0.95 eV"}}}, "warnings": ["Nothing tests how far the two crystals would react in time, or whether this interface could be grown. Other faces, endings or oxygen contents can give very different values."], "caution": "Some of these results are doubtful; see the notes after them.", "substrate": {"formula": "BeSe", "space_group": "F-43m", "lattice_lengths_A": [5.156, 5.156, 5.156], "face": "(100)", "cells_in_the_ending": 2, "outer_planes_before_relaxing": "Be, Se₂ at 1.3 Å, Be₂ at 2.6 Å", "on_the_relaxed_bare_face": "each element's outermost atom lies at a depth of 0.0 Å for Be and 0.1 Å for Se", "hse06_gap_eV": 3.34, "r2scan_rvv10_gap_without_spin_orbit_coupling_eV": 3.06, "spin_orbit_coupling_included": true, "bare_ionisation_energy_eV": 6.28, "bare_electron_affinity_eV": 2.94}, "film": {"formula": "MgGeAs2", "space_group": "I-42d", "lattice_lengths_A": [5.944, 5.944, 11.071], "face": "(100)", "cells_in_the_ending": 1, "outer_planes_before_relaxing": "MgGe, As₄ at 1.5 Å, Mg₂Ge₂ at 3.0 Å (the cut goes through a plane of Mg₂Ge₂, and leaves it partly filled, with MgGe)", "on_the_relaxed_bare_face": "each element's outermost atom lies at a depth of 0.0 Å for Ge, 1.1 Å for Mg and 1.2 Å for As", "note": "The lattice lengths are the unstrained crystal's, and the bare levels the strained film's.", "hse06_gap_eV": 1.51, "r2scan_rvv10_gap_without_spin_orbit_coupling_eV": 1.25, "spin_orbit_coupling_included": true, "bare_ionisation_energy_eV": 4.76, "bare_electron_affinity_eV": 3.25}, "fit": "2 cells of MgGeAs₂(100) on 10 of BeSe(100), with [010] along [02-1], in 132.9 Å² and 268 atoms; the film is strained by +4.1% and −3.0% in the plane and −0.5% along its normal", "values": {"valence_offset_eV": 0.48, "conduction_offset_eV": -1.34, "work_of_separation_J_per_m2": 0.92, "shortest_distance_across_A": 2.16, "interface_dipole_eV": -1.03, "alignment": "straddling (type I), with the lower conduction edge in MgGeAs₂ and the higher valence edge in MgGeAs₂"}, "standard_errors": {}, "definitions": {"valence_offset_eV": "The film's valence edge less the substrate's.", "conduction_offset_eV": "The film's conduction edge less the substrate's.", "work_of_separation_J_per_m2": "The energy to part the interface into two relaxed slabs, with the film still strained.", "shortest_distance_across_A": "The shortest distance between an atom of the substrate and one of the film.", "interface_dipole_eV": "How far joining raises the film's levels against the substrate's, from where a common vacuum level puts them."}, "search": ["the learned potential PET-MAD, with D3's dispersion, relaxed 96 placings of 4 pairs of endings, and has a work of separation of 0.98 J/m² for this one", "BeSe(100) is made neutral by a partly filled outer plane, and ends, before relaxing and in 2 cells of its face, in Be, Se₂ at 1.3 Å, Be₂ at 2.6 Å", "MgGeAs₂ ends, before relaxing and in one cell of its face, in MgGe, As₄ at 1.5 Å, Mg₂Ge₂ at 3.0 Å (the cut goes through a plane of Mg₂Ge₂, and leaves it partly filled, with MgGe)"], "other_endings": ["in the same DFT with BeSe ending in Se, Be₂ at 1.3 Å, Se₂ at 2.6 Å and MgGeAs₂ ending in As₂, Mg₂Ge₂ at 1.5 Å, As₄ at 3.0 Å (the cut goes through a plane of As₄, and leaves it partly filled, with As₂), which ranks 0.03 J/m² behind: valence offset +1.21 eV, conduction offset −0.61 eV, dipole −1.21 eV and work of separation 0.89 J/m², with a bare ionisation energy of 7.63 eV for BeSe, a bare ionisation energy of 5.21 eV for MgGeAs₂ and As–Be nearest across (its joined cell's furthest atom, of As, moved 1.00 Å)", "in the same DFT with MgGeAs₂ ending in As₂, Mg₂Ge₂ at 1.5 Å, As₄ at 3.0 Å (the cut goes through a plane of As₄, and leaves it partly filled, with As₂), which ranks 0.40 J/m² behind: valence offset +0.94 eV, conduction offset −0.88 eV, dipole −0.13 eV and work of separation 0.41 J/m², with a bare ionisation energy of 5.21 eV for MgGeAs₂ and As–Be nearest across (its joined cell's furthest atom, of Be, moved 1.22 Å; less sure, for a rearranged joined cell and a rearranged bare slab)"], "bonding": "shortest distance across 2.16 Å (As–Be, the film's atom first); contacts within 1.17 times their covalent radii and 0.7 Å of both atoms' shortest: As–Be 4.5 per nm² at 2.16–2.46 Å, Ge–Se 1.5 per nm² at 2.47–2.59 Å, Mg–Se 3.0 per nm² at 2.51–2.68 Å", "structure": {"cell_A": [[-3.645, 10.936, 0.0], [-10.936, -3.645, 0.0], [0.0, 0.0, 56.0]], "symbols": "Be Se Se Be Be Se Se Be Be Se Se Be Be Se Se Be Be Se Se Be Be Se Se Be Be Se Se Be Be Se Se Be Be Se Se Be Be Se Se Be Be Se Se Be Be Se Se Be Be Se Se Be Be Se Se Be Be Se Se Be Be Se Se Be Be Se Se Be Be Se Se Be Be Se Se Be Be Se Se Be Be Se Se Be Be Se Se Be Be Se Se Be Be Se Se Be Be Se Se Be Be Se Se Be Be Se Se Be Be Se Se Be Be Se Se Be Be Se Se Be Be Se Se Be Be Se Se Be Be Se Se Be Be Se Se Be Be Se Se Be Mg Ge As As As As Mg Mg Ge Ge As As As As Mg Mg Ge Ge As As As As Mg Mg Ge Ge As As As As Mg Mg Ge Ge As As As As Mg Mg Ge Ge As As As As Mg Mg Ge Ge As As As As Mg Mg Ge Ge As As As As Mg Ge Mg Ge As As As As Mg Mg Ge Ge As As As As Mg Mg Ge Ge As As As As Mg Mg Ge Ge As As As As Mg Mg Ge Ge As As As As Mg Mg Ge Ge As As As As Mg Mg Ge Ge As As As As Mg Mg Ge Ge As As As As Mg Ge", "substrate_atoms": 140, "positions_from_the_learned_potential_A": [[-9.1, 5.47, 7.42], [-9.11, 3.48, 7.5], [-5.47, 3.81, 7.5], [-10.94, 3.65, 8.83], [-7.29, 3.64, 8.84], [-7.3, 5.47, 10.14], [-7.28, 1.82, 10.14], [-9.11, 5.47, 11.43], [-9.11, 1.82, 11.42], [-9.11, 3.65, 12.7], [-5.47, 3.65, 12.7], [-10.94, 3.65, 13.99], [-7.29, 3.65, 13.99], [-7.29, 5.47, 15.28], [-7.29, 1.82, 15.28], [-9.11, 5.47, 16.57], [-9.11, 1.82, 16.57], [-9.11, 3.65, 17.86], [-5.47, 3.65, 17.86], [-10.94, 3.63, 19.14], [-7.29, 3.64, 19.13], [-7.28, 5.45, 20.42], [-7.33, 1.8, 20.42], [-9.13, 5.54, 21.65], [-9.16, 1.8, 21.7], [-9.22, 3.65, 22.95], [-5.61, 3.59, 22.95], [-7.45, 3.29, 24.02], [-9.1, -1.82, 7.42], [-12.76, 7.12, 7.5], [-9.11, 7.46, 7.5], [-14.58, 7.29, 8.83], [-10.94, 7.29, 8.84], [-7.3, -1.82, 10.14], [-10.93, 5.47, 10.14], [-9.11, -1.82, 11.43], [-12.76, 5.47, 11.42], [-12.76, 7.29, 12.7], [-9.11, 7.29, 12.7], [-10.94, -3.65, 13.99], [-10.94, 7.29, 13.99], [-7.29, -1.82, 15.28], [-10.94, 5.47, 15.28], [-9.11, -1.82, 16.57], [-12.76, 5.47, 16.57], [-12.76, 7.29, 17.86], [-9.11, 7.29, 17.86], [-14.57, 7.29, 19.15], [-10.95, 7.29, 19.15], [-7.29, -1.81, 20.42], [-10.97, 5.44, 20.43], [-9.06, -1.83, 21.76], [-12.75, 5.41, 21.79], [-12.52, 7.28, 23.08], [-8.89, 7.31, 22.88], [-10.58, 7.23, 24.07], [-12.75, 1.82, 7.42], [-1.82, 3.48, 7.5], [-9.11, 0.17, 7.5], [-3.64, 3.65, 8.83], [-10.94, -0.0, 8.84], [-10.94, 1.82, 10.14], [-10.93, -1.83, 10.14], [-12.76, 1.82, 11.43], [-1.82, 1.82, 11.42], [-1.82, 3.65, 12.7], [-9.11, 0.0, 12.7], [-3.65, 3.65, 13.99], [-10.94, 0.0, 13.99], [-10.94, 1.82, 15.28], [-10.94, -1.82, 15.28], [-1.82, 5.47, 16.57], [-1.82, 1.82, 16.57], [-1.82, 3.65, 17.86], [-9.11, -0.0, 17.86], [-3.65, 3.66, 19.13], [-10.93, -0.0, 19.15], [-10.98, 1.82, 20.44], [-10.89, -1.83, 20.45], [-1.93, 5.46, 21.72], [-1.81, 1.84, 21.66], [-2.08, 3.62, 22.88], [-9.28, 0.01, 23.16], [-11.32, 0.07, 24.1], [-5.46, 9.12, 7.42], [-5.47, 7.12, 7.5], [-12.76, 3.81, 7.5], [-7.29, 7.29, 8.83], [-3.64, 7.29, 8.84], [-3.65, 9.11, 10.14], [-3.64, 5.47, 10.14], [-5.47, 9.11, 11.43], [-5.47, 5.47, 11.42], [-5.47, 7.29, 12.7], [-12.76, 3.65, 12.7], [-7.29, 7.29, 13.99], [-3.65, 7.29, 13.99], [-3.65, 9.11, 15.28], [-3.65, 5.47, 15.28], [-5.47, 9.11, 16.57], [-5.47, 5.47, 16.57], [-5.47, 7.29, 17.86], [-12.76, 3.65, 17.86], [-7.28, 7.29, 19.14], [-3.65, 7.31, 19.15], [-3.61, 9.14, 20.45], [-3.7, 5.49, 20.41], [-5.43, 9.11, 21.73], [-5.49, 5.67, 21.76], [-5.59, 7.41, 23.06], [-12.98, 3.58, 23.12], [-3.93, 7.26, 24.42], [-5.46, 1.82, 7.42], [-5.47, -0.17, 7.5], [-1.82, 0.17, 7.5], [-7.29, 0.0, 8.83], [-3.64, -0.0, 8.84], [-3.65, 1.82, 10.14], [-7.28, 9.11, 10.14], [-5.47, 1.82, 11.43], [-5.47, -1.82, 11.42], [-5.47, -0.0, 12.7], [-1.82, 0.0, 12.7], [-7.29, -0.0, 13.99], [-3.65, 0.0, 13.99], [-3.65, 1.82, 15.28], [-7.29, 9.11, 15.28], [-5.47, 1.82, 16.57], [-5.47, -1.82, 16.57], [-5.47, 0.0, 17.86], [-1.82, 0.0, 17.86], [-7.3, -0.01, 19.12], [-3.64, -0.0, 19.11], [-3.64, 1.82, 20.37], [-7.23, 9.13, 20.38], [-5.46, 1.75, 21.63], [-9.05, 9.09, 21.63], [-5.43, -0.02, 22.88], [-1.73, 0.05, 23.02], [-3.63, 0.43, 23.92], [-8.23, 0.2, 46.88], [-2.01, 3.21, 48.58], [-3.55, 2.67, 46.88], [-7.84, 4.56, 47.02], [-3.04, 7.16, 46.79], [-10.37, 1.52, 46.75], [-3.58, 4.91, 45.43], [-5.39, 1.14, 45.49], [-9.03, 3.19, 45.4], [-10.94, -0.38, 45.28], [-10.89, 4.12, 44.04], [-1.76, 4.01, 43.8], [-7.23, 2.34, 43.93], [-5.39, 5.88, 43.77], [-8.13, 0.43, 42.4], [-11.76, 2.26, 42.4], [-2.65, 2.25, 42.41], [-6.3, 4.07, 42.4], [-4.48, 3.16, 41.07], [-8.08, 4.87, 40.93], [-2.7, 6.93, 40.92], [-9.95, 1.34, 40.78], [-3.58, 4.98, 39.44], [-5.38, 1.35, 39.45], [-9.03, 3.17, 39.45], [-10.86, -0.48, 39.45], [-10.86, 4.08, 38.11], [-1.7, 3.96, 37.97], [-7.25, 2.37, 37.97], [-5.39, 5.9, 37.82], [-8.13, 0.43, 36.49], [-11.76, 2.26, 36.49], [-2.65, 2.25, 36.49], [-6.3, 4.07, 36.49], [-4.48, 3.16, 35.16], [-8.08, 4.87, 35.01], [-2.7, 6.93, 35.01], [-9.95, 1.34, 34.86], [-3.58, 4.98, 33.53], [-5.38, 1.35, 33.53], [-9.03, 3.17, 33.53], [-10.86, -0.48, 33.53], [-10.86, 4.08, 32.2], [-1.7, 3.96, 32.05], [-7.25, 2.37, 32.05], [-5.39, 5.9, 31.91], [-8.13, 0.43, 30.57], [-11.76, 2.26, 30.57], [-2.65, 2.25, 30.58], [-6.3, 4.07, 30.58], [-4.49, 3.1, 29.2], [-7.95, 5.02, 29.06], [-2.69, 6.87, 29.14], [-9.81, 1.53, 29.06], [-3.17, 4.82, 27.62], [-5.41, 1.2, 27.58], [-8.98, 3.34, 27.69], [-10.66, -0.24, 27.68], [-10.73, 4.66, 26.49], [-11.94, 0.87, 26.01], [-7.36, 2.35, 26.03], [-4.82, 5.75, 25.96], [-11.06, 2.98, 24.62], [-4.9, 3.42, 25.32], [-10.05, 5.66, 46.88], [-3.83, 8.68, 48.58], [-5.37, 8.14, 46.88], [-6.01, -0.91, 47.02], [-1.22, 1.7, 46.79], [-12.19, 6.98, 46.75], [-1.75, -0.56, 45.43], [-7.21, 6.61, 45.49], [-7.21, -2.28, 45.4], [-12.76, 5.08, 45.28], [-9.06, -1.35, 44.04], [-3.58, 9.48, 43.8], [-9.05, 7.81, 43.93], [-3.56, 0.41, 43.77], [-9.96, 5.9, 42.4], [-9.94, -3.21, 42.4], [-4.47, 7.72, 42.41], [-4.48, -1.4, 42.4], [-6.3, 8.63, 41.07], [-6.26, -0.6, 40.93], [-0.88, 1.46, 40.92], [-11.77, 6.81, 40.78], [-1.75, -0.48, 39.44], [-7.2, 6.82, 39.45], [-7.21, -2.3, 39.45], [-12.68, 4.98, 39.45], [-9.03, -1.39, 38.11], [-3.52, 9.43, 37.97], [-9.08, 7.84, 37.97], [-3.57, 0.43, 37.82], [-9.96, 5.9, 36.49], [-9.94, -3.21, 36.49], [-4.47, 7.72, 36.49], [-4.48, -1.4, 36.49], [-6.3, 8.63, 35.16], [-6.26, -0.6, 35.01], [-0.88, 1.46, 35.01], [-11.77, 6.81, 34.86], [-1.75, -0.48, 33.53], [-7.2, 6.82, 33.53], [-7.21, -2.3, 33.53], [-12.68, 4.98, 33.53], [-9.03, -1.39, 32.2], [-3.52, 9.43, 32.05], [-9.08, 7.84, 32.05], [-3.57, 0.43, 31.91], [-9.96, 5.9, 30.57], [-9.94, -3.21, 30.57], [-4.47, 7.72, 30.58], [-4.48, -1.4, 30.58], [-6.34, 8.64, 29.12], [-6.31, -0.79, 28.99], [-0.82, 1.62, 29.05], [-11.94, 6.64, 29.15], [-1.77, -0.34, 27.59], [-6.98, 6.66, 27.26], [-11.04, 8.3, 27.72], [-12.92, 5.01, 27.67], [-9.19, -1.63, 26.39], [-3.83, 9.0, 26.1], [-9.72, 6.91, 26.14], [-3.51, 1.47, 25.84], [-10.68, -3.43, 24.81], [-7.48, -0.17, 25.05]], "relaxed_positions_A": [[-9.1, 5.47, 7.42], [-9.11, 3.48, 7.5], [-5.47, 3.81, 7.5], [-10.94, 3.65, 8.83], [-7.29, 3.64, 8.84], [-7.3, 5.47, 10.14], [-7.28, 1.82, 10.14], [-9.11, 5.47, 11.43], [-9.11, 1.82, 11.42], [-9.11, 3.65, 12.7], [-5.47, 3.65, 12.7], [-10.94, 3.65, 13.99], [-7.29, 3.65, 13.99], [-7.29, 5.47, 15.28], [-7.29, 1.82, 15.28], [-9.11, 5.47, 16.57], [-9.11, 1.82, 16.57], [-9.11, 3.65, 17.86], [-5.47, 3.65, 17.86], [-10.94, 3.64, 19.14], [-7.29, 3.64, 19.14], [-7.28, 5.46, 20.43], [-7.33, 1.8, 20.42], [-9.12, 5.54, 21.66], [-9.16, 1.82, 21.7], [-9.22, 3.65, 22.97], [-5.6, 3.58, 22.96], [-7.45, 3.27, 24.02], [-9.1, -1.82, 7.42], [-12.76, 7.12, 7.5], [-9.11, 7.46, 7.5], [-14.58, 7.29, 8.83], [-10.94, 7.29, 8.84], [-7.3, -1.82, 10.14], [-10.93, 5.47, 10.14], [-9.11, -1.82, 11.43], [-12.76, 5.47, 11.42], [-12.76, 7.29, 12.7], [-9.11, 7.29, 12.7], [-10.94, -3.65, 13.99], [-10.94, 7.29, 13.99], [-7.29, -1.82, 15.28], [-10.94, 5.47, 15.28], [-9.11, -1.82, 16.57], [-12.76, 5.47, 16.57], [-12.76, 7.29, 17.86], [-9.11, 7.29, 17.86], [-14.57, 7.29, 19.15], [-10.95, 7.28, 19.15], [-7.29, -1.81, 20.43], [-10.96, 5.44, 20.44], [-9.06, -1.85, 21.76], [-12.75, 5.4, 21.79], [-12.52, 7.27, 23.09], [-8.89, 7.31, 22.9], [-10.59, 7.21, 24.08], [-12.75, 1.82, 7.42], [-1.82, 3.48, 7.5], [-9.11, 0.17, 7.5], [-3.64, 3.65, 8.83], [-10.94, -0.0, 8.84], [-10.94, 1.82, 10.14], [-10.93, -1.83, 10.14], [-12.76, 1.82, 11.43], [-1.82, 1.82, 11.42], [-1.82, 3.65, 12.7], [-9.11, 0.0, 12.7], [-3.65, 3.65, 13.99], [-10.94, 0.0, 13.99], [-10.94, 1.82, 15.28], [-10.94, -1.82, 15.28], [-1.82, 5.47, 16.57], [-1.82, 1.82, 16.57], [-1.82, 3.65, 17.86], [-9.11, 0.0, 17.86], [-3.65, 3.66, 19.13], [-10.93, -0.0, 19.15], [-10.98, 1.82, 20.45], [-10.89, -1.83, 20.46], [-1.92, 5.46, 21.72], [-1.82, 1.84, 21.67], [-2.08, 3.62, 22.9], [-9.29, 0.01, 23.17], [-11.32, 0.05, 24.11], [-5.46, 9.12, 7.42], [-5.47, 7.12, 7.5], [-12.76, 3.81, 7.5], [-7.29, 7.29, 8.83], [-3.64, 7.29, 8.84], [-3.65, 9.11, 10.14], [-3.64, 5.47, 10.14], [-5.47, 9.11, 11.43], [-5.47, 5.47, 11.42], [-5.47, 7.29, 12.7], [-12.76, 3.65, 12.7], [-7.29, 7.29, 13.99], [-3.65, 7.29, 13.99], [-3.65, 9.11, 15.28], [-3.65, 5.47, 15.28], [-5.47, 9.11, 16.57], [-5.47, 5.47, 16.57], [-5.47, 7.29, 17.86], [-12.76, 3.65, 17.86], [-7.28, 7.3, 19.14], [-3.65, 7.31, 19.15], [-3.61, 9.14, 20.46], [-3.7, 5.49, 20.42], [-5.43, 9.11, 21.73], [-5.49, 5.67, 21.76], [-5.59, 7.41, 23.05], [-12.98, 3.58, 23.12], [-3.93, 7.25, 24.4], [-5.46, 1.82, 7.42], [-5.47, -0.17, 7.5], [-1.82, 0.17, 7.5], [-7.29, 0.0, 8.83], [-3.64, -0.0, 8.84], [-3.65, 1.82, 10.14], [-7.28, 9.11, 10.14], [-5.47, 1.82, 11.43], [-5.47, -1.82, 11.42], [-5.47, 0.0, 12.7], [-1.82, 0.0, 12.7], [-7.29, 0.0, 13.99], [-3.65, 0.0, 13.99], [-3.65, 1.82, 15.28], [-7.29, 9.11, 15.28], [-5.47, 1.82, 16.57], [-5.47, -1.82, 16.57], [-5.47, 0.0, 17.86], [-1.82, 0.0, 17.86], [-7.3, -0.01, 19.13], [-3.64, -0.01, 19.11], [-3.64, 1.82, 20.37], [-7.24, 9.13, 20.39], [-5.46, 1.73, 21.63], [-9.05, 9.09, 21.64], [-5.46, -0.02, 22.91], [-1.74, 0.04, 23.03], [-3.65, 0.42, 23.94], [-8.22, 0.2, 46.9], [-2.0, 3.21, 48.59], [-3.54, 2.67, 46.9], [-7.83, 4.56, 47.03], [-3.04, 7.17, 46.8], [-10.36, 1.52, 46.76], [-3.57, 4.91, 45.44], [-5.38, 1.15, 45.5], [-9.02, 3.19, 45.42], [-10.93, -0.38, 45.29], [-10.88, 4.12, 44.06], [-1.75, 4.02, 43.82], [-7.22, 2.34, 43.94], [-5.38, 5.89, 43.78], [-8.13, 0.43, 42.41], [-11.75, 2.27, 42.41], [-2.64, 2.26, 42.42], [-6.3, 4.08, 42.42], [-4.47, 3.17, 41.08], [-8.07, 4.88, 40.94], [-2.69, 6.93, 40.94], [-9.94, 1.35, 40.79], [-3.57, 4.99, 39.46], [-5.37, 1.35, 39.46], [-9.02, 3.17, 39.46], [-10.85, -0.48, 39.46], [-10.85, 4.08, 38.12], [-1.69, 3.96, 37.98], [-7.25, 2.38, 37.98], [-5.38, 5.91, 37.83], [-8.13, 0.43, 36.5], [-11.75, 2.27, 36.5], [-2.64, 2.26, 36.5], [-6.3, 4.08, 36.5], [-4.47, 3.17, 35.17], [-8.07, 4.88, 35.02], [-2.69, 6.93, 35.02], [-9.94, 1.35, 34.88], [-3.57, 4.99, 33.54], [-5.37, 1.35, 33.54], [-9.02, 3.17, 33.55], [-10.85, -0.48, 33.54], [-10.85, 4.08, 32.21], [-1.69, 3.96, 32.07], [-7.25, 2.38, 32.06], [-5.38, 5.91, 31.92], [-8.13, 0.43, 30.58], [-11.75, 2.27, 30.59], [-2.64, 2.26, 30.59], [-6.3, 4.08, 30.59], [-4.48, 3.11, 29.22], [-7.96, 5.01, 29.08], [-2.68, 6.87, 29.16], [-9.8, 1.54, 29.09], [-3.15, 4.83, 27.63], [-5.4, 1.22, 27.58], [-8.99, 3.32, 27.68], [-10.66, -0.22, 27.71], [-10.73, 4.67, 26.5], [-11.94, 0.85, 26.02], [-7.38, 2.3, 26.03], [-4.83, 5.75, 25.96], [-11.06, 2.97, 24.63], [-4.85, 3.42, 25.31], [-10.04, 5.67, 46.9], [-3.82, 8.68, 48.59], [-5.36, 8.14, 46.9], [-6.01, -0.9, 47.03], [-1.21, 1.7, 46.8], [-12.18, 6.99, 46.76], [-1.75, -0.55, 45.44], [-7.21, 6.62, 45.5], [-7.2, -2.28, 45.42], [-12.76, 5.09, 45.29], [-9.06, -1.34, 44.06], [-3.58, 9.48, 43.82], [-9.04, 7.81, 43.94], [-3.56, 0.42, 43.78], [-9.95, 5.9, 42.41], [-9.93, -3.2, 42.41], [-4.46, 7.73, 42.42], [-4.47, -1.39, 42.42], [-6.29, 8.64, 41.08], [-6.25, -0.59, 40.94], [-0.87, 1.47, 40.94], [-11.76, 6.82, 40.79], [-1.75, -0.48, 39.46], [-7.2, 6.82, 39.46], [-7.2, -2.3, 39.46], [-12.68, 4.99, 39.46], [-9.03, -1.39, 38.12], [-3.52, 9.43, 37.98], [-9.07, 7.84, 37.98], [-3.56, 0.44, 37.83], [-9.95, 5.9, 36.5], [-9.93, -3.2, 36.5], [-4.46, 7.73, 36.5], [-4.47, -1.39, 36.5], [-6.29, 8.64, 35.17], [-6.25, -0.59, 35.02], [-0.87, 1.47, 35.02], [-11.76, 6.82, 34.88], [-1.75, -0.48, 33.54], [-7.2, 6.82, 33.54], [-7.2, -2.3, 33.55], [-12.68, 4.99, 33.54], [-9.03, -1.39, 32.21], [-3.52, 9.43, 32.07], [-9.07, 7.84, 32.06], [-3.56, 0.44, 31.92], [-9.95, 5.9, 30.58], [-9.93, -3.2, 30.59], [-4.46, 7.73, 30.59], [-4.47, -1.39, 30.59], [-6.33, 8.65, 29.14], [-6.3, -0.76, 29.01], [-0.83, 1.64, 29.06], [-11.93, 6.64, 29.16], [-1.76, -0.33, 27.61], [-6.96, 6.65, 27.29], [-11.02, 8.31, 27.75], [-12.92, 5.02, 27.69], [-9.19, -1.62, 26.42], [-3.85, 8.98, 26.14], [-9.72, 6.89, 26.17], [-3.47, 1.48, 25.84], [-10.69, -3.45, 24.82], [-7.52, -0.19, 25.05]], "largest_force_eV_per_A": 0.028}, "notes_on_the_results": {"known_limit": "Our DFT code often warns that a k-mesh, which is shifted off Γ, lacks the crystal's symmetry. For 107 bulk crystals with that warning, the HSE06 gaps were within 0.1 eV of VASP's. Its effect on the slabs is untested. ", "warnings": ["BeSe's bare levels, and so the dipole, are those of its partly filled plane, and may be far from a real surface's. So may the line-up, where the crystals hardly bond.", "MgGeAs₂'s bare levels, and so the dipole, are those of its partly filled plane, and may be far from a real surface's. So may the line-up, where the crystals hardly bond.", "The joined cell has rearranged, moving an atom of Ge in MgGeAs₂ by 3.3 Å, and another search could end elsewhere.", "Alone, the slab of BeSe has rearranged, moving an atom of Be by 1.9 Å. Its bare levels are that slab's, and the work is measured against it.", "Alone, the slab of MgGeAs₂ has rearranged, moving an atom of Ge by 1.4 Å. Its bare levels are that slab's, and the work is measured against it."]}, "run_times": ["structure search with the learned potential PET-MAD and D3 (268 atoms): 891 s on 16 vCPUs (AMD EPYC).", "r²SCAN+rVV10 potentials and edges of a bulk crystal in our DFT code, 2 runs (2 to 8 atoms): 5 to 6 s each on 16 vCPUs (AMD EPYC, Intel Xeon).", "HSE06 band edges of a bulk crystal in our DFT code, 2 runs (2 to 8 atoms): 9 to 21 s each on 16 vCPUs (AMD EPYC).", "r²SCAN+rVV10 relaxation of a slab in our DFT code, 7 runs (128 to 268 atoms): 131 to 924 s each on 16 vCPUs (AMD EPYC, Intel Xeon).", "r²SCAN+rVV10 single point of a slab in our DFT code, 7 runs (128 to 268 atoms): 53 to 405 s each on 16 vCPUs (AMD EPYC)."]}